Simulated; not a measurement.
{"subject": "a clean grain boundary", "material": "CuAl2 (θ phase)", "boundary": "(114)[1-10] symmetric tilt boundary", "method": "Plane-wave PAW DFT in our DFT code, at 0 K, without vibrations or spin–orbit coupling. The cell is a periodic bicrystal of 132 atoms, with two equivalent boundaries about 13 Å apart. r²SCAN relaxed its atoms (to 0.01 eV/Å, from a shaken start in place of the program's test for saddles) and its third vector, with the other two held at r²SCAN's bulk lattice. The boundary's energy is the bicrystal's excess over the perfect crystal, on the same k-points in the plane. The work of separation is the energy to part one boundary into two faces in the same repeat, so it has no plastic work and no larger reconstruction. The faces are as the cut leaves them, and may keep part of the boundary. r²SCAN relaxed the faces on a coarser mesh, and their energy is on the bicrystal's. The values in PBEsol and RPBE are single points on r²SCAN's structures, scaled evenly to each method's own bulk volume. The bicrystal's mesh has 48 k-points, a Gaussian smearing of 0.15 eV is extrapolated to none, and the smooth cutoff's middle is 450 eV in r²SCAN, 450 eV in PBEsol and 450 eV in RPBE. The search for lower electronic states was on for these energies.", "search": "Potentials only proposed the structures. 3,540 trials, many with annealing, varied the grains' slide and the boundary's number of atoms, in one coincidence cell alone, at the crystal's own composition. Most ran on the learned potential NEP89, and the learned potential PET-MAD ranked the best. The first two searches, which were independent, did not end on the same energy. r²SCAN relaxed 3 candidates, and this is the lowest that ended soundly, or the simplest within 0.003 J/m² plus 0.7% of it. The cut is the weakest that the potential found among 117 flat and wavy ones, with the two weakest compared in r²SCAN.", "lab_check": "Our energies of conducting compounds' boundaries have no lab check, as we found no usable measurement.", "our_tests": "These are of samples from all our crystals. Of 62 boundaries searched again, about three times as long and from other seeds, 4 fell by 3 to 5% in energy and no other by over 1%. In 30, grains 1.7 times as thick changed the energy by 1.3% on average (at most 6.5%), and the excess volume by 0.03 Å (10% of its mean). Relaxing 13 again, with no symmetry and the program's own tolerances and test for saddles, left 12 within 0.5%, while one grain of the other transformed. On six, VASP's r²SCAN was within 3% of our DFT code's in the work of separation, and in the energy within 4%, or 0.003 J/m² for a twin of 0.02.", "doubts": ["Its work of separation is an upper bound, as a larger repeat or a further search may find a weaker cut.", "Some of these results are doubtful; see the notes after them."], "geometry": {"relation": "The upper grain is the lower one turned by 180° about the boundary's normal.", "disorientation_deg": 32, "lower_grain's_directions": {"x": "[1-10]", "y": "[22-1]"}, "r²SCAN_lattice_constants_A": [6.001, 6.001, 4.8], "in_series": ["symmetric tilt about [1-10], at 32° (the tilt angle, which is 0° on (001))", "twins by 180° about the boundary's normal"]}, "boundary_energy_J_m2": {"r²SCAN": 0.217, "PBEsol": 0.24, "RPBE": 0.193}, "work_of_separation_J_m2": {"r²SCAN": 2.29, "PBEsol": 2.45, "RPBE": 1.84}, "agreement": "The methods agree on the sign of the boundary's energy, and span 22% of r²SCAN's value. The methods agree on the sign of the work of separation, and span 27% of r²SCAN's value.", "r²SCAN_form": {"about": "A bond joins unlike atoms within 3.2 Å, so any between like atoms go uncounted. An atom is disturbed if its nearest shells, of twelve or more atoms, lie, as a root mean square, over a tenth of the shortest bond from their places in either grain. A hole's radius is the distance from its middle to the nearest nucleus. Counts are for one boundary.", "excess_volume_A3_per_A2": 0.0, "repeat_in_coincidence_cells": 1, "repeat's_area_A2": 74.9, "the_boundary's_plane_is": "a glide plane", "disturbed_atoms_per_nm2": 34.7, "net_bonds_missing_per_nm2": 0.0, "bonds_cut_in_separation_per_nm2": 24.0, "shortest_distances_A": {"bicrystal": {"Al–Al": 2.63, "Al–Cu": 2.41, "Cu–Cu": 2.34}, "bulk": {"Al–Al": 2.7, "Al–Cu": 2.56, "Cu–Cu": 2.4}}, "roomiest_hole's_radius_A": {"bicrystal": 2.12, "bulk": 1.85}}, "r²SCAN_sites": {"about": "The 12 most disturbed of the boundary's unlike sites, and then the bulk's.", "columns": ["element", "height_over_the_boundary_A", "in_each_repeat", "bonds", "shortest_bond_A", "mean_bond_A", "voronoi_volume_A3", "bader_charge_e"], "rows": [["Cu", 0.03, 2, 7, 2.52, 2.56, 12.5, -1.48], ["Al", 0.28, 2, 3, 2.41, 2.51, 15.3, 0.83], ["Al", 0.46, 2, 4, 2.52, 2.63, 16.1, 1.04], ["Al", 0.52, 2, 5, 2.51, 2.61, 15.3, 1.25], ["Cu", 1.27, 2, 7, 2.41, 2.51, 12.3, -2.08], ["Al", 1.81, 2, 3, 2.49, 2.54, 16.1, 0.86], ["Al", 1.43, 2, 4, 2.48, 2.53, 15.0, 0.99], ["Al", 0.97, 2, 4, 2.44, 2.53, 15.8, 1.21], ["Cu", 1.03, 2, 9, 2.47, 2.66, 13.1, -1.56], ["Al", 1.95, 2, 4, 2.46, 2.52, 14.8, 0.97], ["Al", 2.51, 2, 5, 2.54, 2.57, 15.4, 1.19], ["Cu", 2.16, 2, 9, 2.5, 2.58, 12.7, -2.39], ["Cu", "bulk", null, 8, 2.56, 2.56, 12.1, -2.11], ["Al", "bulk", null, 4, 2.56, 2.56, 15.6, 1.06]]}, "r²SCAN_other_forms": [{"repeat_in_coincidence_cells": 1, "boundary_energy_J_m2": 0.274, "excess_volume_A3_per_A2": 0.04}, {"repeat_in_coincidence_cells": 1, "boundary_energy_J_m2": 0.315, "excess_volume_A3_per_A2": 0.03}], "r²SCAN_structure": {"about": "The relaxed bicrystal, in Cartesian Å. One boundary lies at z = 12.70, and the other at about 0.", "cell": [[8.487, 0.0, 0.0], [-4.244, 8.82, 0.0], [0.0, 0.0, 25.404]], "atoms": ["Cu 3.06 6.28 0.03", "Al 1.06 2.23 0.28", "Al 6.58 3.91 0.46", "Al 3.70 3.83 0.52", "Al 1.02 4.92 0.97", "Cu 7.38 1.32 1.03", "Cu 3.13 1.49 1.27", "Al 5.21 6.50 1.43", "Al -0.23 8.00 1.81", "Al 2.43 7.83 1.95", "Cu -1.08 5.59 2.16", "Al 1.05 0.28 2.17", "Cu 3.13 5.47 2.33", "Al 5.31 1.88 2.51", "Al -0.38 3.17 2.80", "Al 2.31 3.15 2.97", "Al 5.30 4.45 3.28", "Cu 7.43 0.81 3.45", "Cu 3.18 0.80 3.50", "Al 1.02 5.94 3.66", "Al -1.83 7.23 4.04", "Al 3.98 7.23 4.12", "Al 1.07 8.56 4.45", "Cu -1.06 4.89 4.57", "Cu 3.16 4.89 4.64", "Al 1.05 1.23 4.85", "Al 6.66 2.53 5.17", "Al 3.96 2.52 5.20", "Al 1.04 3.82 5.55", "Cu 3.18 0.16 5.78", "Cu 7.43 0.17 5.80", "Al 5.31 5.31 5.96", "Al -0.29 6.61 6.32", "Al 2.41 6.62 6.38", "Al -3.19 7.92 6.74", "Cu -1.06 4.24 6.91", "Cu 3.19 4.25 6.92", "Al 5.32 0.59 7.15", "Al 2.40 1.89 7.50", "Al -0.29 1.88 7.53", "Al 5.32 3.18 7.85", "Cu -1.04 8.34 8.06", "Cu 3.19 8.34 8.14", "Al 1.05 4.67 8.25", "Al -1.86 6.00 8.58", "Al 3.95 6.00 8.66", "Al 1.10 7.29 9.04", "Cu 3.19 3.61 9.20", "Cu -1.07 3.60 9.25", "Al -3.18 8.78 9.42", "Al 4.05 1.26 9.73", "Al 6.75 1.24 9.90", "Al 1.05 2.53 10.19", "Cu -1.01 7.76 10.37", "Al 5.31 4.13 10.53", "Cu 3.20 7.65 10.54", "Al -0.31 5.40 10.75", "Al 2.35 5.23 10.89", "Al -3.09 6.73 11.27", "Cu 3.23 2.92 11.44", "Cu -1.01 3.09 11.67", "Al 1.10 8.31 11.73", "Al 2.67 0.58 12.18", "Al -0.22 0.50 12.24", "Al 5.31 2.18 12.42", "Cu -0.94 6.95 12.67", "Cu 1.19 2.54 12.73", "Al 3.19 6.59 12.98", "Al -2.34 4.91 13.17", "Al 0.55 4.99 13.22", "Al 3.22 3.90 13.67", "Cu -3.14 7.50 13.74", "Cu 1.11 7.33 13.97", "Al -0.97 2.32 14.13", "Al 4.47 0.82 14.51", "Al 1.81 0.99 14.66", "Cu 5.32 3.24 14.86", "Al 3.19 8.54 14.87", "Cu 1.11 3.35 15.03", "Al -1.07 6.94 15.22", "Al 4.63 5.65 15.50", "Al 1.93 5.67 15.67", "Al -1.06 4.37 15.98", "Cu -3.19 8.01 16.16", "Cu 1.07 8.02 16.21", "Al 3.22 2.88 16.36", "Al 6.07 1.59 16.74", "Al 0.26 1.59 16.82", "Al 3.17 0.26 17.15", "Cu 5.31 3.93 17.27", "Cu 1.08 3.93 17.35", "Al 3.20 7.59 17.55", "Al -2.41 6.29 17.88", "Al 0.28 6.30 17.91", "Al 3.20 5.00 18.25", "Cu 1.07 8.66 18.48", "Cu -3.18 8.65 18.50", "Al -1.07 3.51 18.66", "Al 4.53 2.21 19.03", "Al 1.84 2.20 19.08", "Al 7.44 0.90 19.44", "Cu 5.31 4.58 19.61", "Cu 1.06 4.57 19.62", "Al -1.08 8.23 19.86", "Al 1.84 6.93 20.20", "Al 4.54 6.94 20.23", "Al -1.08 5.64 20.55", "Cu 5.28 0.48 20.76", "Cu 1.06 0.48 20.84", "Al 3.19 4.15 20.95", "Al 6.11 2.82 21.28", "Al 0.29 2.82 21.37", "Al 3.14 1.53 21.75", "Cu 1.05 5.21 21.90", "Cu 5.31 5.22 21.95", "Al 7.42 0.04 22.12", "Al 0.19 7.56 22.43", "Al -2.50 7.58 22.61", "Al 3.19 6.29 22.89", "Cu 5.26 1.06 23.07", "Al -1.07 4.69 23.23", "Cu 1.05 1.18 23.24", "Al 4.56 3.42 23.45", "Al 1.90 3.59 23.60", "Al 7.33 2.09 23.97", "Cu 1.01 5.90 24.14", "Cu 5.26 5.73 24.37", "Al 3.15 0.51 24.43", "Al 1.58 8.24 24.88", "Al 4.46 8.32 24.94", "Al -1.06 6.64 25.12", "Cu 5.18 1.87 25.37"]}, "notes_on_the_results": {"doubts": ["These k-points put a normal stress of 0.3 GPa on the perfect crystal, so the excess volume may be a few hundredths of an Å off.", "So small an energy is sensitive to the k-points. "]}, "run_times": ["search for the boundary's low forms, on the learned potential NEP89 (in LAMMPS) and the learned potential PET-MAD, 4 runs: 554 to 1,789 s each on 16 vCPUs (AMD EPYC).", "r²SCAN relaxation of the bulk, in our DFT code (6 atoms): 121 s on 16 vCPUs (AMD EPYC).", "r²SCAN relaxation of one form of the boundary, with single points of it and of the perfect crystal, in our DFT code, 3 runs (132 atoms): 110 to 353 s each on 32 vCPUs (AMD EPYC, Intel Xeon).", "r²SCAN single points of the bicrystal and the perfect crystal, in our DFT code, 3 runs (132 atoms): 480 to 546 s each on 32 vCPUs (AMD EPYC).", "search for the weakest cut, on the learned potential PET-MAD (132 atoms): 225 s on 16 vCPUs (AMD EPYC).", "r²SCAN relaxation and single point of the cleaved cell, in our DFT code, 2 runs (132 atoms): 443 to 465 s each on 32 vCPUs (AMD EPYC).", "PBEsol relaxation of the bulk, in our DFT code (6 atoms): 106 s on 16 vCPUs (AMD EPYC).", "PBEsol single points of the bicrystal and the perfect crystal, in our DFT code (132 atoms): 174 s on 32 vCPUs (Intel Xeon).", "PBEsol single point of the cleaved cell, in our DFT code (132 atoms): 162 s on 32 vCPUs (AMD EPYC).", "RPBE relaxation of the bulk, in our DFT code (6 atoms): 94 s on 16 vCPUs (AMD EPYC).", "RPBE single points of the bicrystal and the perfect crystal, in our DFT code (132 atoms): 174 s on 32 vCPUs (Intel Xeon).", "RPBE single point of the cleaved cell, in our DFT code (132 atoms): 190 s on 32 vCPUs (AMD EPYC)."]}